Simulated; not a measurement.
{"reaction": "SiF3OH + H2O → SiF2(OH)2 + HF", "what": "Protolysis in the gas: the OH of H2O takes the place of F on Si, and that leaves with its H.", "about": "One reaction of two uncharged molecules in the gas. The first is a precursor for atomic layer or chemical vapour deposition, a fragment of one or the product of its earlier exchanges, and the other a co-reactant, etchant, by-product or radical that it may meet. Such reactions run where doses overlap, and are only analogues of those on a surface. The reaction was listed by rule, so the same pair may react faster in another way, and its molecules may never have been made. Each is taken as a monomer, though some, such as BH3 and many of Al's, dimerise. Formulas show which atoms are joined, and no multiple bonds.", "method": {"program": "PySCF 2.15.1, in Gaussian basis sets with density fitting. Elements beyond Kr have scalar-relativistic core potentials, and lighter ones no relativity.", "search": "The learned potential OrbMol-v2 searched each molecule's shapes, conformers and spins. It sought the path from random guesses with the bonds half made, and by drawing the free molecules together, and followed each saddle down on both sides. Isomers of one complex are taken to interconvert freely.", "structures": "The lowest few forms of each molecule and the lowest path's saddles were relaxed in ωB97X-D3(BJ), in def2-TZVP with def2-SVP on C and H. So were that path's intermediates, and the reactants' complex and the deepest one where the potential binds them by over 34 kJ/mol, in one whole spin. That functional also gave the harmonic vibrations (by finite differences), the dipoles, the Mayer bond orders and the Hirshfeld charges, whose free atoms are spherical, spin-restricted Hartree–Fock ones.", "energies": "Single points on those structures in def2-TZVPD, with no counterpoise correction. ωB97M-V is the main method, and each molecule has the spin that is lowest in it. Open shells are unrestricted, and so is a singlet saddle, pair's complex or molecule with a partly filled d shell, where ωB97X-D3(BJ) finds that lower. Those states were tested for stability only in that functional, from which the others start. The d⁰ molecules of Cr, Ru and Os were tested too, unless a doubt says otherwise, but are taken as open shells only where all four functionals prefer that by 8 kJ/mol or more, since exact exchange favours it. Other singlet molecules are restricted and untested. r²SCAN has no exact exchange, and usually puts barriers too low. Spin–orbit coupling is left out, but for the levels of free O, OH and halogen atoms, which are from separate first-order PBE0 runs in our DFT code.", "CCSD(T)": "On restricted Hartree–Fock orbitals with a frozen core, in def2-TZVPP, plus MP2's change on going to def2-QZVPP. It isn't extrapolated to a complete basis. Transition metals' outer s and p shells, and the d shells of Ga to Br and In to I, are correlated in these valence bases with no counterpoise correction, which overbinds their saddles and complexes (by up to 26 kJ/mol, or 39%, in a few tests in MP2).", "thermal_terms": "Ideal gases at 1 bar, of rigid rotors with unscaled harmonic vibrations, each in one conformer. The entropy of modes under about 100 cm⁻¹ is damped by Grimme's formula. All the methods share these terms.", "rates": "Transition-state theory from the free reactants over each saddle, with Eckart's tunnelling. That is in series with their meeting, as hard spheres 5 Å across, and with the products' parting, by detailed balance with such a meeting (or for a single product, with its falling apart at kT/h). They're forward rates, in the limit of high pressure, with any complex in a steady state. An error of 10 kJ/mol changes one eightfold at 300 °C. The shared entropies' error can be tenfold too, and isn't in the spread."}, "known_errors": ["Against measurements on small molecules, ωB97M-V missed three of our five marks. Its reaction enthalpies are off by 7 kJ/mol on average (8%) in 27 cases with no transition metal, which passed, and by 20 (24%) in 14 with one, which missed. Its 16 rates of abstraction are off threefold on average, which passed. Its 12 other rates are off twentyfold, and their changes between like cases by 106%, which missed. The worst are its only two of transition metals: Ti(NMe2)4 with NH3 is ten million times too slow, for no known reason, and Fe(CO)4 with H2, which changes spin, 20,000 times too fast. Its 20 activation energies are off by 7 kJ/mol (42%), which missed. In that order CCSD(T), which lacks that Ti case, is off by 6%, 16%, elevenfold, eightfold and 21%. Four more cases have no calculated rate. Nearly all the rates are of silanes and germanes, and none is of Mo, W, Ru, Rh or Ir, nor of an exchange between centres, a silylation, an addition to an oxo or a transfer of O.", "In 47 random cases with a rate, most of them small, a separate search from other random starts gave one over ten times higher in 1 (2%), by 300,000 times, and over ten times lower in 2.", "DFT refines only the potential's lowest saddle for a stage, unless that fails. "], "molecules": {"SiF3OH": {"spin": "singlet", "reacting_bonds": ["Si–F 1.58 Å, order 1.17"], "charges_e": ["Si +0.65"], "dipole_D": 2.16, "symmetry_number": 1}, "H2O": {"spin": "singlet", "reacting_bonds": ["H–O 0.96 Å, order 1.00"], "dipole_D": 2.05, "symmetry_number": 2}, "SiF2(OH)2": {"spin": "singlet", "reacting_bonds": ["Si–O 1.61 Å, order 1.31"], "charges_e": ["Si +0.62"], "dipole_D": 2.41, "symmetry_number": 1}, "HF": {"spin": "singlet", "reacting_bonds": ["H–F 0.93 Å, order 0.97"], "dipole_D": 1.9, "symmetry_number": 1}}, "reaction_enthalpy_at_298_K_kJ_mol": {"ωB97M-V": 33.0, "PW6B95-D3(BJ)": 33.6, "PBE0-D3(BJ)": 31.8, "r²SCAN-D4": 35.7, "CCSD(T)": 34.5, "range": "3.9 kJ/mol, 12% of their mean size", "signs": "agree"}, "of_which_zero_point_kJ_mol": -1.9, "reaction_entropy_at_298_K_J_mol_K": -0.5, "ωB97M-V_reaction_free_energy_at_1_bar_kJ_mol": {"100 °C": 33.1, "200 °C": 33.0, "300 °C": 32.6, "400 °C": 32.2}, "paths": [{"whole_spin": "singlet", "tries": 240, "path": "The lowest found. A lower one may exist.", "stages": [{"saddle_between": "the reactants' complex and the products' complex, by descents in DFT", "imaginary_mode_cm-1": "708i", "enthalpy_over_the_free_reactants_at_298_K_kJ_mol": {"ωB97M-V": 86.5, "PW6B95-D3(BJ)": 88.0, "PBE0-D3(BJ)": 83.9, "r²SCAN-D4": 78.5, "CCSD(T)": 101.2, "range": "22.7 kJ/mol, 26% of their mean size", "signs": "agree"}, "of_which_zero_point_kJ_mol": 4.5, "entropy_at_298_K_J_mol_K": -163.9, "parting": ["Si–F 1.96 Å, order 0.56", "H–O 1.14 Å, order 0.56"], "forming": ["Si–O 1.77 Å, order 0.85", "H–F 1.23 Å, order 0.38"], "charge_on_the_first_reactants_atoms_e": -0.21, "structure_Å": "O 0.00 0.00 0.00; H -0.07 -0.94 0.20; Si -1.25 0.62 -0.81; F -1.92 -1.20 -1.12; F -2.64 0.92 -0.10; F -0.73 2.13 -1.02; O -1.42 0.32 -2.55; H -1.87 0.98 -3.10; H -1.88 -0.66 -2.23"}], "lowest_complexes_found": [{"what": "the reactants' complex", "enthalpy_over_the_free_reactants_at_298_K_kJ_mol": {"ωB97M-V": -29.1, "PW6B95-D3(BJ)": -27.8, "PBE0-D3(BJ)": -30.8, "r²SCAN-D4": -30.7, "range": "3.0 kJ/mol, 10% of their mean size", "signs": "agree"}, "entropy_at_298_K_J_mol_K": -109.2, "parting": ["Si–F 1.58 Å, order 1.14", "H–O 0.97 Å, order 0.99"], "forming": ["Si–O 3.64 Å, order 0.03", "H–F 3.74 Å, order 0.00"], "charge_on_the_first_reactants_atoms_e": -0.13}]}], "rates": {"°C": [100, 200, 300, 400], "log10_rate_constant_cm3_per_molecule_and_s": {"ωB97M-V": [-26.9, -24.3, -22.5, -21.2], "PW6B95-D3(BJ)": [-27.1, -24.4, -22.6, -21.3], "PBE0-D3(BJ)": [-26.6, -24.0, -22.2, -21.0], "r²SCAN-D4": [-25.8, -23.4, -21.7, -20.5], "CCSD(T)": [-29.0, -25.9, -23.8, -22.3], "range": [3.2, 2.5, 2.1, 1.8]}, "ωB97M-V_log10_chance_per_collision": [-17.7, -15.1, -13.3, -12.0], "ωB97M-V_limited_at_300_°C_by": "a saddle", "ωB97M-V_tunnelling_factor_at_the_highest_saddle": [1.4, 1.2, 1.2, 1.1]}, "run_times": ["search over shapes, conformers and spins, with the learned potential OrbMol-v2, 4 runs (2 to 7 atoms): 12 to 19 s each on 4 vCPUs (AMD EPYC, Intel Xeon).", "ωB97X-D3(BJ) relaxations and vibrations, and single points in four functionals, in PySCF, 2 runs (6 to 7 atoms): 99 to 148 s each on 8 vCPUs (AMD EPYC).", "ωB97X-D3(BJ) relaxations and vibrations, and single points in four functionals, in PySCF, 2 runs (2 to 3 atoms): 10 to 18 s each on 4 vCPUs (AMD EPYC).", "search for a reaction's path, with the learned potential OrbMol-v2, 2 runs (9 atoms): 123 to 327 s each on 16 vCPUs (AMD EPYC, Intel Xeon).", "ωB97X-D3(BJ) saddle search and vibrations, and single points in four functionals, in PySCF (9 atoms): 545 s on 8 vCPUs (AMD EPYC).", "ωB97X-D3(BJ) relaxation of a complex, its vibrations, and single points in four functionals, in PySCF (9 atoms): 209 s on 8 vCPUs (AMD EPYC).", "CCSD(T) in a triple-zeta basis, and MP2 in that and a quadruple-zeta one, in PySCF, 3 runs (6 to 9 atoms): 88 to 378 s each on 8 vCPUs (AMD EPYC).", "CCSD(T) in a triple-zeta basis, and MP2 in that and a quadruple-zeta one, in PySCF, 2 runs (2 to 3 atoms): 4 to 5 s each on 4 vCPUs (AMD EPYC)."]}